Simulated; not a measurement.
{"series": "Selective deposition: AlHMe₂ [hydridodimethylaluminium] on a layer of aniline on each surface", "what_changes": "the surface", "about": "These values are gathered from the members' own records, and the series may have further members that aren't given here. A pair of members is compared in the methods that have both. The methods disagree on it if two put it in opposite orders, each by more than any stated margin, and it's otherwise too close to tell if one is within that margin. Signs are counted likewise. A percentage is null where the mean size is within the margin. Agreement between methods doesn't show that they're right.", "quantities": [{"quantity": "the whole precursor's adsorption energy on the full layer, in eV", "methods_and_checks": ["Plane-wave PAW DFT on slabs in the DFT code. Learned potentials proposed the structures, r²SCAN+rVV10 converged them, and any other method is a single point on those. Energies have no zero-point terms. Each member has the fastest of its searched reactions, by transition-state theory at 250 °C and 10 Pa, so the sort can change along the series. A product can fall back until its by-product leaves, or until a further step uses it up, which is assumed to take a second. An H atom that splits off an arriving molecule on a metal is assumed not to return. The layer is one packing in a small periodic cell, on an ideal slab, and a missing molecule repeats in every cell. A real layer has a range of gaps, and boundaries and dirt, and can spread aside to make room. A co-reactant can also change it, as by hydrolysing a silane's remaining ligands. So these numbers don't say whether a real film grows. No barrier in a layer has been checked against a measurement. Forty cases on layers were searched again, from another seed and with twice the effort. In r²SCAN+rVV10, 76 bound states moved by 0.06 eV on average (5% of the binding), and three were lower by 0.2 to 0.9 eV. 126 reactions' tops moved by 0.15 eV (13% of their mean distance from the gas's level): 12 were lower by 0.2 to 1.3 eV, and 14 higher by 0.2 to 1.0. So the fastest rate at 250 °C moved over a hundredfold on 17 of 75 faces. Both searches share their potentials and their rules for sites, and can miss the same path. These are calculated steps on ideal slabs, and no forecast of whether or where a film grows, even where the methods agree. A rule that we built on such steps called 22 of 50 published cases of selective deposition rightly (44%), where always saying “no selectivity” gets 25."], "members": [{"member": "bare TiN(100)", "r²SCAN+rVV10": -0.59, "rev-vdW-DF2": -0.46, "optB88-vdW": -0.6}]}, {"quantity": "the energy of the fastest reaction's top on the full layer, from the reactants, in eV"}, {"quantity": "the whole precursor's adsorption energy on the layer with one molecule missing, in eV", "methods_and_checks": ["Plane-wave PAW DFT on slabs in the DFT code. Learned potentials proposed the structures, r²SCAN+rVV10 converged them, and any other method is a single point on those. Energies have no zero-point terms. Each member has the fastest of its searched reactions, by transition-state theory at 250 °C and 10 Pa, so the sort can change along the series. A product can fall back until its by-product leaves, or until a further step uses it up, which is assumed to take a second. An H atom that splits off an arriving molecule on a metal is assumed not to return. The layer is one packing in a small periodic cell, on an ideal slab, and a missing molecule repeats in every cell. A real layer has a range of gaps, and boundaries and dirt, and can spread aside to make room. A co-reactant can also change it, as by hydrolysing a silane's remaining ligands. So these numbers don't say whether a real film grows. No barrier in a layer has been checked against a measurement. Forty cases on layers were searched again, from another seed and with twice the effort. In r²SCAN+rVV10, 76 bound states moved by 0.06 eV on average (5% of the binding), and three were lower by 0.2 to 0.9 eV. 126 reactions' tops moved by 0.15 eV (13% of their mean distance from the gas's level): 12 were lower by 0.2 to 1.3 eV, and 14 higher by 0.2 to 1.0. So the fastest rate at 250 °C moved over a hundredfold on 17 of 75 faces. Both searches share their potentials and their rules for sites, and can miss the same path. These are calculated steps on ideal slabs, and no forecast of whether or where a film grows, even where the methods agree. A rule that we built on such steps called 22 of 50 published cases of selective deposition rightly (44%), where always saying “no selectivity” gets 25."], "members": [{"member": "bare TiN(100)", "r²SCAN+rVV10": -1.92, "rev-vdW-DF2": -1.69, "optB88-vdW": -1.83}]}]}